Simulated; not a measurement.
{"subject": "Segregation of Pd to the (10-11)[1-210] symmetric tilt boundary of Ru (hcp)", "series": ["Guests at the (10-11)[1-210] symmetric tilt boundary of Ru (hcp), in which the guest changes", "Pd at the grain boundaries of Ru (hcp), in which the boundary changes", "Pd at the (10-11)[1-210] symmetric tilt boundary of hcp metals, in which the host changes"], "method": "Plane-wave PAW r²SCAN, at a cutoff of 450 eV, with no spin–orbit coupling, zero-point energy or entropy. The periodic cell has 140 sites and one guest for every 0.66 nm² of the boundary, 8.3 Å from its images. Its size is fixed, and its second boundary, whose atoms are held, is 14.4 Å away. The learned potential PET-MAD proposed forms at the boundary from 19 starts. r²SCAN relaxed 4 of those forms, mostly the likeliest to be lowest. The perfect crystal, in a cell of 96 sites, was searched likewise. The starts had the guest both on sites and in holes, and an atom that it replaces goes to the perfect crystal. A guest beside a vacancy wasn't tried, and a large one may lie lower there. Relaxations ran to 0.015 eV/Å, looser than the program's default, on 6 k-points with a Gaussian smearing of 0.25 eV. Each energy is a single point on 29 k-points, at a smearing of 0.15 eV, with a search for lower electronic states, extrapolated to no smearing. In those the program solves a few k-points and interpolates to the rest, which isn't its default, and the search's trials take a coarser mesh. The other cells' meshes are about as dense. The other methods are such single points on r²SCAN's lowest structures, scaled to their own volume of Ru: PBEsol (360 eV, lengths × 0.9954) and RPBE (360 eV, lengths × 1.0116). Neighbours are an element's atoms up to 1.25 times as far as its nearest. A segregation energy is a form's energy less that of the guest's lowest form in the perfect crystal, so a negative one means that the boundary binds it. Whether the guest would dissolve or precipitate isn't tested.", "known_errors": "In our tests on 14 cases in metals, twice the area moved the lowest segregation energy by 0.04 eV on average (6% of the mean size, and at most 0.20 eV), and the change in the work of separation by 0.05 eV on average (5% of the mean size, and at most 0.39 eV). Harder searches on other potentials found a form over 0.05 eV lower, in the bulk or at the boundary, in none of 40 random cases, and on the faces in 1 of 40.", "lab_check": "This sort missed its lab check, of segregation energies in metals. Differences between guests' enthalpies in one metal were off by 0.43 eV, or 139% of their measured size. The median of three of our higher-energy boundaries stood for a polycrystal. Ours is the lowest site's energy at 0 K, while a measurement is made hot, and averages over many sites.", "clean_boundary": {"method": "r²SCAN", "crystal": "hcp", "disorientation_deg": 57.59, "energy_J_m2": 0.591, "excess_volume_A": 0.06, "work_of_separation_J_m2": 5.73, "roomiest_hole_radius_A": 1.89, "roomiest_hole_radius_in_the_bulk_A": 1.89, "repeat_in_coincidence_cells": 1, "found_by": "A search of 1,969 trials on interatomic potentials, ranked by the learned PET-MAD, varied the grains' slide, the boundary's number of atoms and its repeat, at the crystal's composition. r²SCAN relaxed the lowest candidates, and this is the lowest of those that ended soundly, or the simplest that ties with it."}, "in_the_perfect_crystal": [{"form": "in place of Ru", "r²SCAN": {"site_without_the_guest": {"neighbours": "12 Ru at a mean 2.67 Å", "Voronoi_volume_A3": 13.5}, "guest_to_neighbours_A": {"Ru": [2.67, 2.67, 2.67, 2.67, 2.67, 2.67, 2.72, 2.72, 2.72, 2.72, 2.72, 2.72]}, "guest_Voronoi_volume_A3": 13.9, "largest_move_of_the_host_A": 0.03, "guest_Bader_charge_e": -0.28}}], "at_the_boundary": [{"form": "in place of Ru, on the plane (the roomiest site)", "such_places_per_nm2": 7.6, "r²SCAN": {"site_without_the_guest": {"neighbours": "13 Ru at a mean 2.75 Å", "Voronoi_volume_A3": 14.1}, "guest_to_neighbours_A": {"Ru": [2.64, 2.64, 2.64, 2.74, 2.74, 2.76, 2.76, 2.76, 2.76, 2.9, 2.9, 2.9, 2.9]}, "guest_Voronoi_volume_A3": 14.6, "largest_move_of_the_host_A": 0.05, "guest_Bader_charge_e": -0.27, "segregation_energy_eV": -0.14}}, {"form": "in place of Ru, 1.9 Å from the plane", "such_places_per_nm2": 15.21, "r²SCAN": {"site_without_the_guest": {"neighbours": "12 Ru at a mean 2.68 Å", "Voronoi_volume_A3": 13.6}, "guest_to_neighbours_A": {"Ru": [2.63, 2.64, 2.64, 2.71, 2.72, 2.72, 2.73, 2.73, 2.73, 2.73, 2.77, 2.77]}, "guest_Voronoi_volume_A3": 14.1, "largest_move_of_the_host_A": 0.08, "guest_Bader_charge_e": -0.29, "segregation_energy_eV": -0.13}}, {"form": "in place of Ru, 2.3 Å from the plane", "such_places_per_nm2": 15.21, "r²SCAN": {"site_without_the_guest": {"neighbours": "12 Ru at a mean 2.69 Å", "Voronoi_volume_A3": 13.7}, "guest_to_neighbours_A": {"Ru": [2.55, 2.64, 2.66, 2.66, 2.72, 2.72, 2.72, 2.72, 2.73, 2.74, 2.91, 2.91]}, "guest_Voronoi_volume_A3": 14.2, "largest_move_of_the_host_A": 0.05, "guest_Bader_charge_e": -0.27, "segregation_energy_eV": -0.12}}, {"form": "in place of Ru, on the plane (the tightest site)", "such_places_per_nm2": 7.6, "r²SCAN": {"site_without_the_guest": {"neighbours": "11 Ru at a mean 2.61 Å", "Voronoi_volume_A3": 13.0}, "guest_to_neighbours_A": {"Ru": [2.57, 2.57, 2.64, 2.64, 2.64, 2.64, 2.65, 2.66, 2.66, 2.7, 2.71]}, "guest_Voronoi_volume_A3": 13.5, "largest_move_of_the_host_A": 0.04, "guest_Bader_charge_e": -0.31, "segregation_energy_eV": -0.09}}], "lowest_form": {"segregation_energy_eV": {"r²SCAN": -0.14, "PBEsol": -0.12, "RPBE": -0.14}, "agreement": "The methods agree on the sign. In r²SCAN, PBEsol and RPBE the boundary binds the guest. They span 0.02 eV, or 14% of the largest."}, "cohesion": {"method": "The cell is parted at the weakest cut that was found for the clean boundary (others may be as weak) by 13 Å of vacuum, with a dipole correction, and relaxed. The change in the work of separation is the guest's energy on the faces less that in its lowest form at the boundary (Rice and Wang's measure), so a positive one strengthens it and a negative one embrittles it. This is ideal brittle parting, with no plasticity, and it matters only as far as the guest gathers there. r²SCAN relaxed 3 of the potential's forms on the faces.", "lab_check": "This sort passed its lab check, of the sign of a guest's effect on cohesion in metals. Most of those measurements are loose, and the size of the change is unchecked.", "with_the_guest_in_its_lowest_form_on_or_just_under_either_face": {"form": "in place of Ru, 0.2 Å beyond the outermost plane of a face", "r²SCAN": {"site_without_the_guest": {"neighbours": "8 Ru at a mean 2.63 Å"}, "guest_to_neighbours_A": {"Ru": [2.69, 2.69, 2.69, 2.71, 2.74, 2.74, 2.74, 2.75]}, "largest_move_of_the_host_A": 0.06, "guest_Bader_charge_e": -0.28, "change_in_work_function_eV": 0.0, "segregation_energy_eV": -1.13}, "change_in_work_of_separation_eV_per_guest": {"r²SCAN": -0.99, "PBEsol": -0.98, "RPBE": -0.97}, "at_this_coverage": {"r²SCAN": {"J_m2": -0.24, "percent_of_the_clean_work": -4.2}}, "agreement": "The methods agree on the sign. In r²SCAN, PBEsol and RPBE it lowers the work of separation of the boundary. They span 0.02 eV, or 2% of the largest."}, "with_the_guest_left_where_that_cut_finds_it": {"form": "in place of Ru, in the outermost plane of a face", "r²SCAN": {"site_without_the_guest": {"neighbours": "9 Ru at a mean 2.65 Å"}, "guest_to_neighbours_A": {"Ru": [2.65, 2.65, 2.68, 2.72, 2.72, 2.74, 2.74, 2.78, 2.78]}, "largest_move_of_the_host_A": 0.06, "guest_Bader_charge_e": -0.3, "change_in_work_function_eV": -0.03, "segregation_energy_eV": -0.97}, "change_in_work_of_separation_eV_per_guest": {"r²SCAN": -0.83, "PBEsol": -0.82, "RPBE": -0.81}, "at_this_coverage": {"r²SCAN": {"J_m2": -0.2, "percent_of_the_clean_work": -3.5}}, "agreement": "The methods agree on the sign. In r²SCAN, PBEsol and RPBE it lowers the work of this parting, which isn't the easiest. They span 0.02 eV, or 2% of the largest."}}, "structure": {"about": "The lowest form at the boundary, relaxed in r²SCAN, in Å, from the guest outwards. The boundary is normal to z.", "cell": [[6.76, -4.863, 0.0], [6.76, 4.863, 0.0], [0.0, 0.0, 28.861]], "atoms": "Pd 0.00 0.00 0.00; Ru 0.00 2.64 0.00; Ru 1.36 -2.26 0.00; Ru -1.36 -2.26 0.00; Ru -2.74 -0.02 0.00; Ru 2.74 -0.02 0.00; Ru 1.35 1.46 -1.92; Ru 1.35 1.46 1.92; Ru -1.35 1.46 -1.92; Ru -1.35 1.46 1.92; Ru -1.36 -1.15 -2.29; Ru -1.36 -1.15 2.29; Ru 1.36 -1.15 2.29; Ru 1.36 -1.15 -2.29; Ru -2.70 2.60 0.00; Ru 2.70 2.60 0.00; Ru 0.00 -3.43 -1.89; Ru 0.00 -3.43 1.89; Ru 0.00 0.34 -3.98; Ru 0.00 0.34 3.98; Ru 0.00 3.72 -2.29; Ru 0.00 3.72 2.28; Ru 4.06 1.43 1.89; Ru 4.06 1.43 -1.89; Ru -4.06 1.43 -1.89; Ru -4.06 1.43 1.89; Ru -4.05 -1.15 -2.27; Ru -4.05 -1.15 2.27; Ru 4.06 -1.14 2.27; Ru 4.06 -1.15 -2.27; Ru -2.71 0.35 -3.98; Ru -2.71 0.35 3.98; Ru 2.71 0.34 -3.98; Ru 2.71 0.35 3.98; Ru 0.00 -2.28 -4.30; Ru 0.00 -2.28 4.30; Ru -1.35 2.59 4.30; Ru -1.35 2.59 -4.30; Ru 1.35 2.59 4.30; Ru 1.36 2.59 -4.30; Ru -5.38 0.00 0.00; Ru 5.39 0.00 0.00; Ru -2.70 -2.27 -4.29; Ru -2.70 -2.27 4.29; Ru 2.70 -2.27 4.29; Ru 2.70 -2.27 -4.29; Ru -1.35 -0.78 -6.02; Ru -1.35 -0.79 6.02; Ru 1.35 -0.78 -6.02; Ru 1.35 -0.78 6.02; Ru 0.00 1.45 -6.36; Ru 0.00 1.45 6.36; Ru -5.41 0.34 -3.98; Ru -5.41 0.34 3.98; Ru 5.41 0.34 -3.98; Ru 5.41 0.34 3.98; Ru -2.70 1.46 -6.37; Ru -2.70 1.46 6.37; Ru 2.71 1.46 -6.37; Ru 2.71 1.46 6.37; Ru 0.00 4.07 6.02; Ru 0.00 4.07 -6.02; Ru -4.05 -0.79 -6.02; Ru -4.05 -0.79 6.02; Ru 4.06 -0.79 6.02; Ru 4.06 -0.79 -6.02; Ru -1.35 -3.40 -6.37; Ru 1.36 -3.40 -6.37; Ru -1.35 -3.40 6.37; Ru 1.36 -3.40 6.37; Ru 0.00 -1.91 8.07; Ru 0.00 -1.91 -8.07; Ru -1.35 0.33 -8.42; Ru -1.35 0.33 8.42; Ru 1.36 0.33 -8.42; Ru 1.36 0.33 8.42; Ru -1.35 2.95 -8.07; Ru -1.35 2.95 8.07; Ru 1.35 2.95 -8.07; Ru 1.35 2.95 8.07; Ru -2.70 -1.91 -8.07; Ru -2.70 -1.91 8.07; Ru 2.71 -1.91 -8.07; Ru 2.71 -1.91 8.07; Ru -4.05 0.33 -8.42; Ru -4.05 0.33 8.42; Ru 4.06 0.33 -8.42; Ru 4.06 0.33 8.42; Ru 0.00 -4.53 -8.41; Ru 0.00 -4.53 8.42; Ru 0.00 1.82 -10.13; Ru 0.00 1.82 10.14; Ru 0.00 -0.80 -10.46; Ru 0.00 -0.80 10.46; Ru -2.70 1.82 -10.14; Ru -2.70 1.82 10.14; Ru 2.71 1.82 -10.14; Ru 2.71 1.82 10.14; Ru -1.35 -3.05 -10.14; Ru 1.35 -3.05 -10.14; Ru -1.35 -3.05 10.14; Ru 1.35 -3.05 10.14; Ru -2.70 -0.80 -10.46; Ru -2.70 -0.80 10.46; Ru 2.71 -0.80 -10.46; Ru 2.71 -0.80 10.46; Ru -5.40 -0.80 -10.46; Ru -5.41 -0.80 10.46; Ru 5.41 -0.80 -10.46; Ru 5.41 -0.80 10.46; Ru -1.35 0.69 -12.15; Ru 1.35 0.69 -12.15; Ru -1.35 0.69 12.16; Ru 1.35 0.69 12.15; Ru -1.35 -1.89 -12.55; Ru -1.35 -1.89 12.55; Ru 1.36 -1.89 -12.55; Ru 1.36 -1.89 12.55; Ru -4.05 0.69 -12.15; Ru -4.05 0.69 12.15; Ru 4.06 0.69 -12.15; Ru 4.06 0.69 12.15; Ru 0.00 -4.17 -12.15; Ru 0.00 -4.17 12.15; Ru 0.00 2.98 -12.55; Ru 0.00 2.98 12.55; Ru -4.05 -1.89 -12.55; Ru -4.05 -1.89 12.55; Ru 4.06 -1.89 -12.55; Ru 4.06 -1.89 12.55; Ru 0.00 -0.46 14.43; Ru -1.35 1.78 14.43; Ru 1.36 1.78 14.43; Ru -2.70 -0.46 14.43; Ru 2.71 -0.46 14.43; Ru 0.00 -3.08 14.43; Ru -4.05 1.78 14.43; Ru 4.06 1.78 14.43; Ru -5.40 -0.46 14.43; Ru 5.41 -0.46 14.43"}, "run_times": ["relaxations with the learned potential PET-MAD, which propose the guest's sites, 3 runs (96 to 140 atoms): 105 to 304 s each on 16 vCPUs (AMD EPYC, Intel Xeon).", "r²SCAN relaxation, 10 runs (96 to 140 atoms): 79 to 1,417 s each on 8 vCPUs (AMD EPYC, AMD EPYC 9755, Intel Xeon).", "r²SCAN single point, with a search for lower electronic states, in the DFT code, 2 runs (96 atoms): 659 to 1,659 s each on 8 vCPUs (AMD EPYC, Intel Xeon).", "PBEsol stresses of the perfect crystal, for its lattice, in the DFT code (2 atoms): 13 s on 16 vCPUs (AMD EPYC).", "PBEsol single point, with a search for lower electronic states, in the DFT code, 2 runs (96 atoms): 295 to 1,427 s each on 8 vCPUs (AMD EPYC, Intel Xeon).", "RPBE stresses of the perfect crystal, for its lattice, in the DFT code (2 atoms): 13 s on 16 vCPUs (AMD EPYC).", "RPBE single point, with a search for lower electronic states, in the DFT code, 2 runs (96 atoms): 255 to 432 s each on 8 vCPUs (AMD EPYC).", "r²SCAN single point, with a search for lower electronic states, in the DFT code, 3 runs (140 atoms): 46 to 88 s each on one H100.", "r²SCAN single point, with a search for lower electronic states, in the DFT code, 4 runs (140 atoms): 1,245 to 2,577 s each on 16 vCPUs (AMD EPYC, Intel Xeon).", "PBEsol single point, with a search for lower electronic states, in the DFT code, 3 runs (140 atoms): 23 to 34 s each on one H100.", "PBEsol single point, with a search for lower electronic states, in the DFT code, 2 runs (140 atoms): 20 to 44 s each on one H200.", "RPBE single point, with a search for lower electronic states, in the DFT code, 3 runs (140 atoms): 23 to 37 s each on one H100.", "RPBE single point, with a search for lower electronic states, in the DFT code, 2 runs (140 atoms): 31 to 36 s each on one H200.", "r²SCAN relaxation, 5 runs (140 to 141 atoms): 17 to 25 s each on one H100.", "r²SCAN single point, with a search for lower electronic states, in the DFT code (140 atoms): 73 s on one H200."]}